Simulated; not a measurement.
{"formula": "Y4(Te4O10)(SO4)4", "space_group": "P-1", "property": "orbital make-up of the electronic states", "method": {"name": "r²SCAN, with Löwdin's projections of the states", "program": "our DFT code", "known_error": "In our tests on 61 crystals, our DFT code and VASP agreed within 0.05 eV on a centre and 1 point on a share nine times in ten, but another choice of orbitals often changes a share by 10 to 60% of itself, and typically moves a centre by 0.1 eV, or by 0.3 for an early metal's d and 0.7 for a metal's p."}, "notes": ["Our DFT code projects the states on free atoms' orbitals, made orthogonal by Löwdin's method, and our own script averages over energy, so counts and shares are approximate.", "A shell's centre is the mean energy of the middle 80% of its filled states, over all its element's atoms, and its marks are the means around their 10% and 90% points. Its count includes its share of the bonds, so a formally empty shell has one too.", "What a shell has below the lowest energy that is counted, as in the 2s bands of N, O and F, is left out, so its count can be short.", "Energies are from the valence-band top, and states are counted down to −12 eV, or −17 for Te 5s. A shell may have gaps between its marks, so its centre is a mean and needn't be a level. Weight in a distant band can pull a mark far out, and the centre too.", "The shares of the highest filled and the lowest empty state are means over any states that are degenerate with them. Those within 0.3 eV can differ, since a flatter band nearby can outweigh that state.", "The rest of the states lies in shells that aren't named, such as most elements' outer s, or in no orbital, as between the atoms. Most metals' empty p shells aren't projected on, so their neighbours' counts and shares take in part of that weight.", "The d shell of Y is wide enough to take in part of the neighbours' states, so its weight in the filled states can be too high.", "These states are calculated without spin–orbit coupling, which would split Te 5p.", "The remaining notes are on the crystal's structure and ground state.", "The gap in r²SCAN is typically 20 to 30% too narrow, by our tests."], "values": {"filled_shells": {"Y 4d": {"electrons_per_atom": 1.1, "centre_eV": -3.48, "lower_mark_eV": -7.7, "upper_mark_eV": -0.8}, "Te 5s": {"electrons_per_atom": 1.3, "centre_eV": -7.61, "lower_mark_eV": -10.2, "upper_mark_eV": -0.7}, "Te 5p": {"electrons_per_atom": 1.9, "centre_eV": -3.63, "lower_mark_eV": -5.6, "upper_mark_eV": -0.9}, "S 3p": {"electrons_per_atom": 1.2, "centre_eV": -6.28, "lower_mark_eV": -6.6, "upper_mark_eV": -4.0}, "O 2p": {"electrons_per_atom": 4.9, "centre_eV": -2.53, "lower_mark_eV": -6.6, "upper_mark_eV": -0.4}}, "shares_within_0.3_eV_of_the_valence_band_top_percent": {"O 2p": 87, "Te 5p": 5, "Te 5s": 5, "Y 4d": 1, "the rest": 2}, "shares_within_0.3_eV_of_the_conduction_band_bottom_percent": {"Te 5p": 63, "O 2p": 16, "Y 4d": 4, "the rest": 17}, "shares_of_the_highest_filled_state_percent": {"O 2p": 79, "Te 5s": 9, "Te 5p": 8, "Y 4d": 1, "the rest": 2}, "shares_of_the_lowest_empty_state_percent": {"Te 5p": 62, "O 2p": 14, "Y 4d": 5, "the rest": 18}}, "structure": {"cell": {"a": 5.409, "b": 8.323, "c": 13.387, "alpha": 88.66, "beta": 87.47, "gamma": 72.68}, "sites": [["Y", "2i", 0.0947, 0.2302, 0.3794], ["Y", "2i", 0.235, 0.2239, 0.8737], ["Te", "2i", 0.4484, 0.5724, 0.3626], ["Te", "2i", 0.458, 0.4465, 0.1157], ["S", "2i", 0.1115, 0.0852, 0.1261], ["S", "2i", 0.2688, 0.0786, 0.6213], ["O", "2i", 0.0487, 0.1886, 0.2176], ["O", "2i", 0.1069, 0.9788, 0.8939], ["O", "2i", 0.1316, 0.588, 0.1318], ["O", "2i", 0.1472, 0.1652, 0.7137], ["O", "2i", 0.1543, 0.9458, 0.5967], ["O", "2i", 0.154, 0.1965, 0.0439], ["O", "2i", 0.2204, 0.2065, 0.5396], ["O", "2i", 0.2581, 0.5638, 0.5781], ["O", "2i", 0.3087, 0.4033, 0.3314], ["O", "2i", 0.3498, 0.9449, 0.1393], ["O", "2i", 0.3918, 0.4065, 0.9623], ["O", "2i", 0.4114, 0.4202, 0.773], ["O", "2i", 0.45, 0.9922, 0.3669]], "relaxed_in": "r²SCAN", "starting_structure": "a guess, made by putting other elements into another crystal's structure, and relaxing or resizing it with learned potentials"}, "ground_state": {"method": "r²SCAN", "program": "our DFT code", "energy_above_hull_meV_per_atom": 0, "magnetic_order": "none"}, "run_times": {"this_property": ["Our DFT code, r²SCAN single point with density of states (38 atoms, 60 k-points, 385-point k-mesh for the density of states): 2.5 min on 16 vCPUs (AMD EPYC)."]}}